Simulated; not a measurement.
{"formula": "Ba8P5I", "space_group": "I-4", "property": "band gap", "method": {"name": "HSE06, without phonons or spin–orbit coupling, but for the values that name the coupling", "program": "dft", "known_error": "In our tests on 150 semiconductors to which it gave 1 to 4 eV, HSE06 missed the measured gap by 0.3 eV on average, and was up to about 1 eV too narrow in ionic ones."}, "notes": ["The change that spin–orbit coupling makes to the gap is from HSE06 made self-consistent with it."], "structure": {"cell": {"a": 9.888, "c": 9.789}, "sites": [["Ba", "8g", 0.0642, 0.3072, 0.9324], ["Ba", "8g", 0.082, 0.1621, 0.3118], ["P", "2a", 0, 0, 0], ["P", "8g", 0.1338, 0.2441, 0.6238], ["I", "2c", 0, 0.5, 0.25]], "relaxed_in": "r²SCAN+rVV10", "starting_structure": "a guess, made by putting other elements into another crystal's structure, and relaxing or resizing it with learned potentials"}, "values": {"band_gap_eV": 1.77, "gap_type": "direct", "valence_top_at": "Γ", "conduction_bottom_at": "Γ", "least_direct_gap_eV": 1.77, "band_gap_with_spin_orbit_eV": 1.75, "least_direct_gap_with_spin_orbit_eV": 1.75}, "ground_state": {"method": "r²SCAN+rVV10", "program": "dft", "energy_above_hull_meV_per_atom": 0, "band_gap_eV": 1.39, "band_gap_with_spin_orbit_eV": 1.38, "magnetic_order": "none"}, "run_times": {"this_property": ["HSE06 single point with band energies (14 atoms, 32 k-points, bands at 1 k-point): 21 s on 16 vCPUs (AMD EPYC).", "HSE06 single point (14 atoms, 2×2×2 k-mesh): 11 s on 16 vCPUs (Intel Xeon).", "HSE06+SOC single point (14 atoms, 2×2×2 k-mesh): 85 s on 16 vCPUs (Intel Xeon).", "Together these used 31 vCPU-minutes."]}}